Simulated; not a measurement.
{"formula": "SrRh2Si", "space_group": "P6_3/mmc", "property": "orbital make-up of the electronic states", "method": {"name": "r²SCAN, with Löwdin's projections of the states", "program": "our DFT code", "known_error": "In our tests on 61 crystals, our DFT code and VASP agreed within 0.05 eV on a centre and 1 point on a share nine times in ten, but another choice of orbitals often changes a share by 10 to 60% of itself, and typically moves a centre by 0.1 eV, or by 0.3 for an early metal's d and 0.7 for a metal's p."}, "notes": ["Our DFT code projects the states on free atoms' orbitals, made orthogonal by Löwdin's method, and our own script averages over energy, so counts and shares are approximate.", "A shell's centre is the mean energy of the middle 80% of its filled states, over all its element's atoms, and its marks are the means around their 10% and 90% points. Its count includes its share of the bonds, so a formally empty shell has one too.", "Energies are from the Fermi level, and states are counted down to −12 eV, or −17 for Si 3p. A shell may have gaps between its marks, so its centre is a mean and needn't be a level. Weight in a distant band can pull a mark far out, and the centre too.", "Densities of states are of both spins, and are converged to about 5%, except beside narrow peaks and in dips. Those at the Fermi level are averaged over about 0.1 eV, so beside a steep edge they take in its tail.", "The rest of the states lies in shells that aren't named, such as most elements' outer s, or in no orbital, as between the atoms. Most metals' empty p shells aren't projected on, so their neighbours' counts and shares take in part of that weight.", "The empty d shell of Sr is projected on for the shares, and not for the counts.", "The d shell of Sr is wide enough to take in part of the neighbours' states, so its weight at the Fermi level can be too high."], "structure": {"cell": {"a": 5.738, "c": 14.96}, "sites": [["Sr", "2c", "1/3", "2/3", 0.25], ["Sr", "4f", "1/3", "2/3", 0.0389], ["Rh", "12k", 0.1631, 0.3262, 0.6368], ["Si", "2a", 0, 0, 0], ["Si", "2b", 0, 0, 0.25], ["Si", "2d", "1/3", "2/3", 0.75]], "relaxed_in": "r²SCAN", "starting_structure": "a guess, made by putting other elements into another crystal's structure, and relaxing or resizing it with learned potentials"}, "values": {"filled_shells": {"Rh 4d": {"electrons_per_atom": 8.6, "centre_eV": -2.4, "lower_mark_eV": -4.5, "upper_mark_eV": -1.0}, "Si 3p": {"electrons_per_atom": 2.8, "centre_eV": -3.78, "lower_mark_eV": -5.4, "upper_mark_eV": -1.0}}, "states_at_the_fermi_level_per_eV_per_atom": 0.44, "mean_states_per_eV_per_atom_in_ranges_from_the_fermi_level": {"−1.5 to 0 eV": 0.93, "−0.3 to 0 eV": 0.44, "0 to 0.3 eV": 0.42, "0 to 1.5 eV": 0.36}, "shares_at_the_fermi_level_percent": {"Rh 4d": 49, "Si 3p": 22, "Sr 4d": 14, "the rest": 15}, "states_at_the_fermi_level_per_eV_per_atom_of_its_element": {"Sr 4d": 0.24, "Rh 4d": 0.43, "Si 3p": 0.4}}, "ground_state": {"method": "r²SCAN", "program": "our DFT code", "energy_above_hull_meV_per_atom": 10, "magnetic_order": "none"}, "notes_on_the_results": {"notes": ["Within 1.5 eV of the Fermi level the density of states, per eV and atom and averaged over about 0.1 eV, is highest (1.68) at −1.15 eV. Within 1.5 eV of the Fermi level it is lowest (0.16) at +0.90 eV."]}, "run_times": {"this_property": ["Our DFT code, r²SCAN single point with density of states, 2 runs (24 atoms, 147 k-points, 845-point k-mesh for the density of states): 46 to 59 s each on 16 vCPUs (Intel Xeon).", "Of these, the runs added for the analysis of the shells (methods run: r²SCAN) used 16 vCPU-minutes.", "Of these, the runs added for the analysis of the Fermi level (methods run: r²SCAN) used 12 vCPU-minutes.", "A calculation may also rest on runs that weren't added for it."]}}